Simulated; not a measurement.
{"property": "segregation of a dopant, solute or vacancy to a planar fault", "host": "Au", "host_structure": "fcc", "fault": "coherent twin boundary on (1 1 1)", "guest": "interstitial H", "series": ["Interstitials at the coherent twin boundary on (1 1 1) in fcc Au"], "definition": "A segregation energy is that of the cell with the guest at a site, less that with it at the reference, 6.5 Å from the fault's middle. A negative one means that the fault binds the guest.", "method": "r²SCAN in VASP 6.6.1, with plane waves and PAW, in a fixed periodic cell of 168 sites, in which the faults lie 17 Å apart and the guest 10.1 Å from its images. The learned potential PET-MAD, which knows no charge, relaxed 11 starts, in the empty spheres near the fault and far from it. r²SCAN relaxed every atom from 6 starts, among them the potential's lowest forms, with no shake to break a start's symmetry. It took the PAW files Au and H, and our own optimiser moved the atoms. Any Bader charges are critic2's, on VASP's grid, and any moments are within the PAW spheres. The plane waves had a cutoff of 350 eV, with Gaussian smearing of 0.2 eV, and energies are taken to zero width. It was relaxed on 4×4×1 k-points, and its energy is on 6×6×2. Each final structure was run with and without spin, on the coarser mesh, and the lower state kept. PBEsol and RPBE repeated the main sites as single points on r²SCAN's structures, at 350 and 350 eV. The structures were scaled by 0.989 for PBEsol and 1.017 for RPBE, which brings the pure host to that functional's own volume. There is no spin–orbit coupling, and no vibration or temperature. Neighbours are listed out to 3.56 Å, or to 1.22 times the nearest one's distance if that is more. The clean fault's and the perfect crystal's values are from smaller cells, with their own meshes and cutoffs.", "known_errors": "These segregation energies haven't been checked against measurements. Wider or longer cells, or denser k-meshes, moved the energies of ten substitutional solutes in nonmagnetic elemental metals by 0.005 eV (5%) on average, and at most by 0.02. Larger cells weren't tried in compounds. A search with three times the starts and no symmetry changed one of 13 cases drawn at random, none of them an interstitial, by over 0.01 eV. That was Ni in TiN, by 0.06, which can leave its site in several directions. A metal's expansion is an estimate, corrected by the finer mesh's stress and a guessed stiffness, and can differ by 0.05 Å from its relaxed structure's. Any checks and tests that are quoted were made in another program, our DFT code, on like cells. On six nonmagnetic solutes in metals, the two programs' segregation energies differed on average by 0.005 eV (6%) in r²SCAN, and 0.006 (9%) in PBEsol and RPBE.", "segregation_energy_on_the_lowest_site_found_in_the_fault's_own_layers_eV": {"r2SCAN": -0.03, "PBEsol": -0.039, "RPBE": -0.025}, "agreement": "The methods agree on the sign. They span 0.014, or 45% of their mean size.", "sites": [{"height_ang": 0.04, "segregation_energy_eV": {"r2SCAN": -0.008}, "r2SCAN": {"neighbours_ang": "3 Au at 1.810, 3 Au at 2.916, 3 Au at 2.987, 3 Au at 3.353", "bader_charge_e": 0.0, "segregation_on_the_coarser_mesh_eV": 0.0}}, {"height_ang": -1.76, "segregation_energy_eV": {"r2SCAN": -0.03, "PBEsol": -0.039, "RPBE": -0.025}, "r2SCAN": {"neighbours_ang": "1 Au at 1.887, 3 Au at 1.903, 6 Au at 3.420, 3 Au at 3.428, 3 Au at 3.467", "bader_charge_e": 0.0, "segregation_on_the_coarser_mesh_eV": -0.025}}, {"height_ang": -2.98, "segregation_energy_eV": {"r2SCAN": -0.013}, "r2SCAN": {"neighbours_ang": "3 Au at 1.893, 1 Au at 1.908, 3 Au at 3.419, 6 Au at 3.436, 3 Au at 3.441", "bader_charge_e": 0.0, "segregation_on_the_coarser_mesh_eV": -0.01}}, {"height_ang": 4.18, "segregation_energy_eV": {"r2SCAN": -0.001}, "r2SCAN": {"neighbours_ang": "3 Au at 1.895, 1 Au at 1.901, 3 Au at 3.421, 6 Au at 3.431, 3 Au at 3.441", "bader_charge_e": 0.0, "segregation_on_the_coarser_mesh_eV": -0.002}}, {"height_ang": -6.55, "role": "the reference", "stands_at_eV": 0.0, "r2SCAN": {"neighbours_ang": "1 Au at 1.893, 3 Au at 1.900, 9 Au at 3.423, 3 Au at 3.453", "bader_charge_e": 0.0}}, {"height_ang": -7.78, "segregation_energy_eV": {"r2SCAN": 0.001}, "r2SCAN": {"neighbours_ang": "3 Au at 1.897, 1 Au at 1.902, 5 Au at 3.419, 4 Au at 3.423, 3 Au at 3.455", "bader_charge_e": 0.0, "segregation_on_the_coarser_mesh_eV": 0.002}}], "relaxation_volume_at_the_reference_from_the_cell's_pressure_r2SCAN_ang3": 4.9, "clean_fault_r2SCAN": {"energy_mJ_per_m2": 14.7, "expansion_along_the_normal_ang": 0.02, "volume_for_each_site_ang3": 17.6}, "perfect_crystal_r2SCAN": {"space_group": "Fm-3m (225)", "unstrained_cell_to_which_the_indices_refer": {"a_ang": 4.127, "b_ang": 4.127, "c_ang": 4.127, "alpha": 90.0, "beta": 90.0, "gamma": 90.0}, "bulk_modulus_at_fixed_shape_and_sites_GPa": 155}, "structures_r2SCAN": {"about": "The atoms are those nearest the guest, in Å from it, with z along the fault's normal.", "cell_ang": [[8.754, -5.054, 0.0], [0.0, 10.108, 0.0], [0.0, 0.0, 33.417]], "at_a_height_of_-1.76_ang": ["H 0.000 0.000 0.000", "Au 0.000 0.000 1.887", "Au 1.543 0.891 -0.667", "Au 0.000 -1.782 -0.667", "Au -1.543 0.891 -0.667", "Au 1.463 2.533 1.772", "Au 2.925 0.000 1.772", "Au -1.462 -2.533 1.772", "Au 1.462 -2.533 1.772", "Au -2.925 0.000 1.772", "Au -1.463 2.533 1.772", "Au -2.917 -1.684 -0.636", "Au 2.917 -1.684 -0.636", "Au 0.000 3.368 -0.636", "Au -1.460 -0.843 -3.030", "Au 1.460 -0.843 -3.030", "Au 0.000 1.686 -3.030", "Au 1.471 0.849 4.188", "Au 0.000 -1.699 4.188", "Au -1.471 0.849 4.188", "Au 1.466 -4.231 -0.634", "Au -2.931 3.385 -0.634", "Au 2.933 1.693 -3.040", "Au 0.000 -3.386 -3.040", "Au -2.933 1.693 -3.040", "Au -4.374 -2.525 1.767", "Au 0.000 5.050 1.767", "Au 4.374 -2.525 1.767", "Au -2.916 -1.683 4.164", "Au 2.916 -1.683 4.164"], "at_the_reference": ["H 0.000 0.000 0.000", "Au 0.000 0.000 1.893", "Au -1.545 0.892 -0.652", "Au 0.000 -1.784 -0.652", "Au 1.545 0.892 -0.652", "Au -2.915 -1.683 -0.616", "Au 2.915 -1.683 -0.616", "Au 0.000 3.366 -0.616", "Au 1.463 2.531 1.781", "Au 2.924 0.001 1.781", "Au -1.461 -2.532 1.781", "Au 1.461 -2.532 1.781", "Au -2.924 0.001 1.781", "Au -1.463 2.531 1.781", "Au -1.459 -0.843 -3.014", "Au 0.000 1.685 -3.014", "Au 1.459 -0.843 -3.014", "Au -1.472 -0.850 4.190", "Au 0.000 1.699 4.190", "Au 1.472 -0.850 4.190", "Au -2.933 3.386 -0.615", "Au 1.465 -4.233 -0.615", "Au 2.935 1.695 -3.026", "Au 0.000 -3.389 -3.026", "Au -2.935 1.695 -3.026", "Au -4.373 -2.525 1.776", "Au 0.000 5.050 1.776", "Au 4.373 -2.525 1.776", "Au 2.916 1.684 4.163", "Au 0.000 -3.368 4.163"]}, "run_times": ["r²SCAN relaxation of the perfect crystal, in VASP (1 atoms): 424 s on 16 vCPUs (AMD EPYC).", "r²SCAN relaxation of a fault, with single points of it and of the perfect crystal, in VASP (14 atoms): 2,223 s on 32 vCPUs (AMD EPYC).", "a search of a guest's sites and forms on the learned potential PET-MAD (168 atoms): 58 s on 16 vCPUs (AMD EPYC).", "r²SCAN runs of the wide cell without a guest, in VASP, 2 runs (168 atoms): 6,447 to 20,557 s each on 32 vCPUs (AMD EPYC).", "r²SCAN relaxation and single point of a guest at one site, in VASP, 6 runs (169 atoms): 11,439 to 40,964 s each on 32 vCPUs (AMD EPYC, Intel Xeon).", "PBEsol search for the perfect crystal's volume, in VASP (1 atoms): 59 s on 16 vCPUs (Intel Xeon).", "PBEsol single points on r²SCAN's structures, in VASP, 2 runs (169 atoms): 4,206 to 5,290 s each on 32 vCPUs (AMD EPYC, Intel Xeon).", "RPBE search for the perfect crystal's volume, in VASP (1 atoms): 77 s on 16 vCPUs (Intel Xeon).", "RPBE single points on r²SCAN's structures, in VASP, 2 runs (169 atoms): 5,244 to 5,843 s each on 32 vCPUs (Intel Xeon)."]}